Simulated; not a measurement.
{"material": "Pm-3m ScPt(111) on R-3m BaGeF₆(11-20)", "family": "metals on semiconductors and insulators", "design": {"substrate": "BaGeF6", "film": "ScPt", "fit": 1}, "method": "One abrupt interface between two stoichiometric slabs in vacuum, at 0 K, with the film strained to the substrate. Indices are on the axes of each space group's standard setting. Each crystal was relaxed beforehand in r²SCAN+rVV10 in VASP. The learned potential PET-MAD ranked its faces and endings, and with D3 chose the arrangement, and but for magnetic metals and some other magnets set the film's thinning and inner displacements and each slab's far face, which DFT holds as they are. r²SCAN+rVV10 in our DFT code (PAW, 480 eV, dipole correction) relaxed up to 6 Å on each side of the interface, and the same atoms of each slab alone, for up to three pairs of endings. The values are those of the pair with the highest work of separation less the cost of its two cuts, which is the potential's less what the bare slabs gain in DFT. Band edges are those of the unstrained bulk crystals in HSE06, plus any spin–orbit shift from r²SCAN in VASP, lined up by the atoms' potentials in each slab's middle, and followed to the interface along any field there.", "check_against_measurements": {"summary": "The barriers were compared with published measurements on 249 pairs, whatever face was measured and with a pair's two barriers related by its measured gap, and were 0.45 eV off for electrons and 0.53 for holes (root mean square), with the largest misses on wide gaps. Their differences between two substrates under one metal beat predicting none, though for electrons only narrowly without the gaps of over 5 eV, but those between two metals on one substrate didn't: they were 0.44 eV off against 0.38, though 70% of those measured at 0.2 eV or more had the right sign. The works were compared with those of 62 pairs, mostly from liquid drops on ceramics or glass and then raised by 28% (the median by which the solid metals' calculated surface energies exceed their liquids' measured surface tensions), and were 0.76 J/m² too high on average, most of all on nitrides, SiC and diamond, and their differences were worse than predicting none (1.04 against 0.54 J/m²). The dipole is unchecked. Where two metals' barriers were calculated to differ by 0.65 eV or more, the measured difference was typically a third of that, so a ranking of metals is the calculation's, and may not hold in real contacts. The 25 electron barriers that were calculated at 0.6 eV or less, with 1.5 eV or more for holes, were 0.5 eV too low on average. About a fifth of the library was added after this comparison: most of its magnets, ordered alloys and semimetals, every crystal of over 24 atoms, and those with Pr, Nd or a noble gas. Eleven electron barriers with those metals, seven of them Cr's, were then 0.77 eV off, or 0.43 without Cr on BN, which was 2.2 eV too low. Three more were stopped unfinished.", "properties": {"electron barrier": {"bar": "missed, with an error in a change of substrate of 0.63 eV, against a bar of 0.40 and 1.31 for predicting no change", "least_change_taken_as_resolved": "0.65 eV"}, "hole barrier": {"bar": "missed, with an error in a change of substrate of 0.80 eV, against a bar of 0.40 and 1.71 for predicting no change", "least_change_taken_as_resolved": "0.8 eV"}}, "failed": {"a barrier's change between two metals on one substrate": "an error of 0.44 eV, against a bar of 0.40 and 0.38 for predicting no change", "work of separation": "an error in a change of 1.04 J/m², against a bar of 0.45 and 0.54 for predicting no change"}}, "known_limit": "Against measurements of liquid metals on crystals with a gap, this method's works of separation did worse than predicting no change. They are those of ideal, clean faces, and can be many times the measured ones, above all on diamond, SiC and nitrides.", "warnings": ["Nothing tests how far the two crystals would react in time, or whether this interface could be grown. Other faces, endings or oxygen contents can give very different values."], "caution": "Some of these results are doubtful; see the notes after them.", "substrate": {"formula": "BaGeF6", "space_group": "R-3m", "lattice_lengths_A": [7.271, 7.271, 7.058], "face": "(11-20)", "cells_in_the_ending": 1, "outer_planes_before_relaxing": "F₂, BaGeF₂ at 1.3 Å, F₂ at 2.5 Å", "on_the_relaxed_bare_face": "each element's outermost atom lies at a depth of 0.0 Å for F, 1.2 Å for Ge and 1.4 Å for Ba", "hse06_gap_eV": 8.56, "r2scan_rvv10_gap_without_spin_orbit_coupling_eV": 7.0, "spin_orbit_coupling_included": true, "bare_ionisation_energy_eV": 10.7, "bare_electron_affinity_eV": 2.14}, "film": {"formula": "ScPt", "space_group": "Pm-3m", "lattice_lengths_A": [3.282, 3.282, 3.282], "face": "(111)", "cells_in_the_ending": 1, "outer_planes_before_relaxing": "Sc, Pt at 0.9 Å, Sc at 1.9 Å, Pt at 2.8 Å", "on_the_relaxed_bare_face": "each element's outermost atom lies at a depth of 0.0 Å for Sc and 0.9 Å for Pt", "note": "The lattice lengths are the unstrained crystal's, and the bare levels the strained film's.", "bare_work_function_eV": 2.81}, "fit": "3 cells of ScPt(111) on 2 of BaGeF₆(11-20), with [10-1] along [1-10-1], in 59.3 Å² and 122 atoms; the film is strained by +4.4% and +1.4% in the plane and −2.1% along its normal", "values": {"electron_barrier_eV": 2.04, "hole_barrier_eV": 6.52, "work_of_separation_J_per_m2": 1.46, "shortest_distance_across_A": 1.9, "interface_dipole_eV": -1.37}, "standard_errors": {}, "definitions": {"electron_barrier_eV": "The substrate's conduction edge less the Fermi level.", "hole_barrier_eV": "The Fermi level less the substrate's valence edge.", "work_of_separation_J_per_m2": "The energy to part the interface into two relaxed slabs, with the film still strained.", "shortest_distance_across_A": "The shortest distance between an atom of the substrate and one of the film.", "interface_dipole_eV": "How far joining raises the film's levels against the substrate's, from where a common vacuum level puts them."}, "search": ["the learned potential PET-MAD, with D3's dispersion, relaxed 32 placings of 2 pairs of endings, and has a work of separation of 1.07 J/m² for this one", "BaGeF₆ ends, before relaxing and in one cell of its face, in F₂, BaGeF₂ at 1.3 Å, F₂ at 2.5 Å", "ScPt ends, before relaxing and in one cell of its face, in Sc, Pt at 0.9 Å, Sc at 1.9 Å, Pt at 2.8 Å"], "other_endings": ["in the same DFT with ScPt ending in Pt, Sc at 0.9 Å, Pt at 1.9 Å, Sc at 2.8 Å, which ranks 0.92 J/m² behind: electron barrier 1.61 eV, hole barrier 6.95 eV, dipole +0.56 eV and work of separation 0.54 J/m², with a bare work function of 4.31 eV for ScPt and Sc–F nearest across (its joined cell's furthest atom, of F, moved 0.55 Å)"], "bonding": "shortest distance across 1.90 Å (Sc–F, the film's atom first); contacts within 1.17 times their covalent radii and 0.7 Å of both atoms' shortest: Sc–F 6.8 per nm² at 1.90–2.24 Å", "structure": {"cell_A": [[4.812, 0.0, 0.0], [2.089, 12.314, 0.0], [0.0, 0.0, 44.8]], "symbols": "F F Ba Ge F F F F F F Ba Ge F F F F F F Ba Ge F F F F F F Ba Ge F F F F F F Ba Ge F F F F F F Ba Ge F F F F F F Ba Ge F F F F F F Ba Ge F F F F F F Ba Ge F F F F F F Ba Ge F F F F Pt Sc Pt Sc Pt Sc Pt Sc Pt Sc Pt Sc Pt Sc Pt Sc Pt Sc Pt Sc Pt Sc Pt Sc Pt Sc Pt Sc Pt Sc Pt Sc Pt Sc Pt Sc Pt Sc Pt Sc Pt Sc", "substrate_atoms": 80, "positions_from_the_learned_potential_A": [[2.84, 3.78, 6.92], [0.61, 2.37, 6.92], [2.09, 12.31, 8.27], [1.73, 3.07, 8.11], [2.55, 1.45, 8.13], [0.9, 4.7, 8.14], [0.62, 2.46, 9.42], [2.84, 3.69, 9.42], [3.56, 0.59, 10.62], [4.71, 5.57, 10.62], [4.13, 3.08, 11.81], [4.5, 12.31, 11.88], [1.78, 4.51, 11.87], [1.68, 1.64, 11.87], [4.7, 5.57, 13.12], [3.56, 0.59, 13.12], [2.88, 3.67, 14.25], [0.57, 2.49, 14.25], [4.81, 0.0, 15.51], [1.73, 3.08, 15.51], [2.46, 1.43, 15.51], [0.99, 4.73, 15.51], [0.57, 2.49, 16.76], [2.88, 3.67, 16.76], [3.56, 0.59, 17.89], [4.7, 5.57, 17.89], [4.13, 3.08, 19.0], [2.4, 0.0, 19.11], [1.81, 4.53, 19.19], [1.65, 1.64, 19.19], [4.74, 5.53, 20.42], [3.52, 0.63, 20.42], [2.76, 3.82, 21.85], [0.63, 2.4, 21.83], [2.11, 12.27, 22.58], [1.7, 3.09, 23.1], [2.72, 1.62, 23.14], [5.49, 4.56, 23.19], [0.66, 2.13, 24.36], [2.73, 3.99, 24.39], [6.29, 9.94, 6.92], [4.06, 8.53, 6.92], [3.45, 6.15, 8.27], [5.18, 9.23, 8.11], [6.0, 7.61, 8.13], [4.35, 10.86, 8.14], [4.07, 8.62, 9.42], [6.29, 9.85, 9.42], [2.2, 6.74, 10.62], [3.35, 11.73, 10.62], [2.77, 9.23, 11.81], [1.05, 6.16, 11.88], [5.23, 10.67, 11.87], [5.13, 7.8, 11.87], [3.34, 11.73, 13.12], [2.2, 6.74, 13.12], [6.34, 9.82, 14.25], [4.02, 8.65, 14.25], [3.45, 6.16, 15.51], [5.18, 9.24, 15.51], [5.91, 7.59, 15.51], [4.44, 10.88, 15.51], [4.02, 8.65, 16.76], [6.34, 9.82, 16.76], [2.2, 6.74, 17.89], [3.34, 11.73, 17.89], [2.77, 9.24, 18.98], [1.05, 6.16, 19.11], [5.25, 10.69, 19.2], [5.1, 7.78, 19.2], [3.35, 11.69, 20.39], [2.18, 6.78, 20.4], [6.39, 9.78, 21.68], [4.02, 8.69, 21.68], [3.45, 6.23, 22.59], [5.2, 9.26, 22.9], [5.9, 7.58, 22.97], [4.49, 10.93, 22.9], [4.09, 8.75, 24.25], [6.28, 9.83, 24.25], [5.08, 3.87, 37.88], [2.67, 5.22, 37.41], [2.73, 2.48, 36.29], [5.12, 3.84, 35.43], [2.68, 5.21, 34.61], [2.77, 2.47, 33.61], [5.16, 3.83, 32.69], [2.72, 5.19, 31.77], [2.76, 2.45, 30.85], [5.19, 3.85, 30.03], [2.79, 5.16, 29.05], [2.87, 2.39, 28.19], [5.21, 3.81, 27.4], [2.74, 4.92, 26.39], [4.87, 12.07, 37.88], [0.37, 1.12, 37.41], [2.52, 10.69, 36.29], [4.91, 12.05, 35.43], [0.38, 1.1, 34.61], [2.56, 10.67, 33.61], [4.95, 12.03, 32.69], [0.42, 1.09, 31.77], [2.59, 10.67, 30.74], [4.99, 11.98, 29.94], [0.51, 1.03, 29.04], [2.64, 10.67, 28.0], [5.03, 12.03, 27.24], [0.5, 1.26, 26.38], [2.57, 7.97, 37.88], [4.97, 9.32, 37.41], [5.03, 6.59, 36.29], [2.61, 7.94, 35.43], [4.98, 9.31, 34.61], [5.07, 6.57, 33.61], [2.65, 7.93, 32.69], [5.02, 9.3, 31.77], [5.03, 6.63, 30.72], [2.65, 7.93, 29.91], [5.06, 9.29, 28.96], [5.12, 6.56, 27.98], [2.68, 7.88, 27.27], [5.08, 9.33, 26.22]], "relaxed_positions_A": [[2.84, 3.78, 6.92], [0.61, 2.37, 6.92], [2.09, 12.31, 8.27], [1.73, 3.07, 8.11], [2.55, 1.45, 8.13], [0.9, 4.7, 8.14], [0.62, 2.46, 9.42], [2.84, 3.69, 9.42], [3.56, 0.59, 10.62], [4.71, 5.57, 10.62], [4.13, 3.08, 11.81], [4.5, 12.31, 11.88], [1.78, 4.51, 11.87], [1.68, 1.64, 11.87], [4.7, 5.57, 13.12], [3.56, 0.59, 13.12], [2.88, 3.67, 14.25], [0.57, 2.49, 14.25], [4.81, 0.0, 15.51], [1.73, 3.08, 15.51], [2.46, 1.43, 15.51], [0.99, 4.73, 15.51], [0.57, 2.49, 16.76], [2.88, 3.67, 16.76], [3.56, 0.59, 17.89], [4.7, 5.57, 17.89], [4.13, 3.08, 19.29], [2.42, -0.02, 19.12], [1.79, 4.55, 19.2], [1.66, 1.6, 19.2], [4.65, 5.6, 20.34], [3.62, 0.55, 20.33], [2.91, 3.64, 21.68], [0.5, 2.54, 21.73], [2.07, 12.38, 22.63], [1.74, 3.08, 23.06], [2.42, 1.15, 22.74], [5.83, 5.01, 22.78], [0.1, 1.22, 24.85], [3.28, 5.06, 24.9], [6.29, 9.94, 6.92], [4.06, 8.53, 6.92], [3.45, 6.15, 8.27], [5.18, 9.23, 8.11], [6.0, 7.61, 8.13], [4.35, 10.86, 8.14], [4.07, 8.62, 9.42], [6.29, 9.85, 9.42], [2.2, 6.74, 10.62], [3.35, 11.73, 10.62], [2.77, 9.23, 11.81], [1.05, 6.16, 11.88], [5.23, 10.67, 11.87], [5.13, 7.8, 11.87], [3.34, 11.73, 13.12], [2.2, 6.74, 13.12], [6.34, 9.82, 14.25], [4.02, 8.65, 14.25], [3.45, 6.16, 15.51], [5.18, 9.24, 15.51], [5.91, 7.59, 15.51], [4.44, 10.88, 15.51], [4.02, 8.65, 16.76], [6.34, 9.82, 16.76], [2.2, 6.74, 17.89], [3.34, 11.73, 17.89], [2.77, 9.24, 19.16], [1.03, 6.17, 19.12], [5.26, 10.65, 19.13], [5.09, 7.82, 19.12], [3.4, 11.63, 20.39], [2.14, 6.84, 20.39], [6.34, 9.83, 21.93], [4.05, 8.63, 21.91], [3.46, 6.1, 22.63], [5.18, 9.24, 23.17], [6.0, 7.67, 23.22], [4.35, 10.81, 23.18], [4.12, 8.63, 24.56], [6.19, 9.87, 24.59], [5.09, 3.92, 38.26], [2.68, 5.27, 37.79], [2.74, 2.54, 36.67], [5.13, 3.89, 35.81], [2.69, 5.26, 34.99], [2.78, 2.52, 33.99], [5.17, 3.88, 33.08], [2.73, 5.25, 32.15], [2.81, 2.43, 31.21], [5.2, 3.82, 30.35], [2.8, 5.15, 29.44], [2.84, 2.38, 28.52], [5.24, 3.75, 27.77], [2.76, 5.1, 26.72], [4.88, 12.13, 38.26], [0.38, 1.17, 37.79], [2.53, 10.74, 36.67], [4.92, 12.1, 35.81], [0.39, 1.16, 34.99], [2.57, 10.73, 33.99], [4.96, 12.09, 33.08], [0.43, 1.14, 32.15], [2.58, 10.64, 31.17], [4.98, 11.98, 30.31], [0.45, 1.02, 29.44], [2.63, 10.59, 28.42], [5.01, 11.94, 27.68], [0.43, 1.09, 26.71], [2.58, 8.02, 38.26], [4.98, 9.38, 37.79], [5.04, 6.64, 36.67], [2.62, 8.0, 35.81], [4.99, 9.37, 34.99], [5.08, 6.62, 33.99], [2.66, 7.98, 33.08], [5.03, 9.35, 32.15], [5.09, 6.59, 31.18], [2.68, 7.93, 30.3], [5.06, 9.26, 29.27], [5.14, 6.55, 28.45], [2.7, 7.87, 27.67], [5.1, 9.26, 26.45]], "largest_force_eV_per_A": 0.022}, "notes_on_the_results": {"warnings": ["The joined cell has rearranged, moving an atom of F in BaGeF₆ by 1.7 Å, and another search could end elsewhere.", "The crystals have begun to react or mix, and the values include that. These atoms have lost at least half of their shortest bonds to their own crystal, and are bonded to the other: 2 F of BaGeF₆ (from Ge to Sc)."]}, "run_times": ["structure search with the learned potential PET-MAD and D3 (122 atoms): 367 s on 16 vCPUs (AMD EPYC).", "r²SCAN+rVV10 potentials and edges of a bulk crystal in our DFT code (8 atoms): 5 s on 16 vCPUs (AMD EPYC).", "HSE06 band edges of a bulk crystal in our DFT code (8 atoms): 10 s on 16 vCPUs (Intel Xeon).", "r²SCAN+rVV10 relaxation of a slab in our DFT code, 6 runs (42 to 122 atoms): 66 to 1,429 s each on 16 vCPUs (Intel Xeon).", "r²SCAN+rVV10 single point of a slab in our DFT code, 2 runs (122 atoms): 181 to 213 s each on 60 vCPUs (Intel Xeon).", "r²SCAN+rVV10 single point of a slab in our DFT code, 3 runs (42 to 80 atoms): 95 to 148 s each on 16 vCPUs (Intel Xeon)."]}